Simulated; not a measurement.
{"formula": "AcPa9O20", "space_group": "P-1", "property": "orbital make-up of the electronic states", "method": {"name": "r²SCAN, with Löwdin's projections of the states", "program": "our DFT code", "known_error": "In our tests on 61 crystals, our DFT code and VASP agreed within 0.05 eV on a centre and 1 point on a share nine times in ten, but another choice of orbitals often changes a share by 10 to 60% of itself, and typically moves a centre by 0.1 eV, or by 0.3 for an early metal's d and 0.7 for a metal's p."}, "notes": ["Our DFT code projects the states on free atoms' orbitals, made orthogonal by Löwdin's method, and our own script averages over energy, so counts and shares are approximate.", "A shell's centre is the mean energy of the middle 80% of its filled states, over all its element's atoms, and its marks are the means around their 10% and 90% points. Its count includes its share of the bonds, so a formally empty shell has one too.", "What a shell has below the lowest energy that is counted, as in the 2s bands of N, O and F, is left out, so its count can be short.", "Energies are from the Fermi level, and states are counted down to −12 eV. A shell may have gaps between its marks, so its centre is a mean and needn't be a level. Weight in a distant band can pull a mark far out, and the centre too.", "In reality the 5f states of Pa are much changed by spin–orbit coupling and by correlation, which are left out, so their figures are only a rough guide.", "Densities of states are of both spins, and are converged to about 5%, except beside narrow peaks and in dips. Those at the Fermi level are averaged over about 0.1 eV, so beside a steep edge they take in its tail.", "The rest of the states lies in shells that aren't named, such as most elements' outer s, or in no orbital, as between the atoms. Most metals' empty p shells aren't projected on, so their neighbours' counts and shares take in part of that weight.", "The d shells of Ac and Pa are wide enough to take in part of the neighbours' states, so their weight in the filled states and at the Fermi level can be too high.", "The f shell of Ac is empty in the free atom, so its count is mixed in from other states, and its weight in the filled states and at the Fermi level depends much on the projection.", "The remaining notes are on the crystal's structure and ground state.", "Few compounds of Pa have been made, so a missing competing phase is likelier than usual.", "A partly filled 5f shell has several states in r²SCAN, and a calculation can end in one that is up to 0.1 eV per atom above the lowest, with another gap and another ranking of the magnetic orders.", "r²SCAN can give a metal moments that are too large, or that the real one lacks, and can choose the wrong order."], "caution": "The crystal's structure or ground state is in some doubt; see the notes after the results.", "structure": {"cell": {"a": 6.76, "b": 7.792, "c": 8.722, "alpha": 103.16, "beta": 97.48, "gamma": 106.6}, "sites": [["Ac", "1a", 0, 0, 0], ["Pa", "1c", 0, 0.5, 0], ["Pa", "2i", 0.2018, 0.401, 0.4018], ["Pa", "2i", 0.2016, 0.9007, 0.4028], ["Pa", "2i", 0.399, 0.7991, 0.7989], ["Pa", "2i", 0.4017, 0.3017, 0.8008], ["O", "2i", 0.0508, 0.24, 0.8415], ["O", "2i", 0.0529, 0.7052, 0.8381], ["O", "2i", 0.1471, 0.1742, 0.5494], ["O", "2i", 0.15, 0.6737, 0.5421], ["O", "2i", 0.2623, 0.6274, 0.2495], ["O", "2i", 0.2684, 0.1336, 0.2647], ["O", "2i", 0.3549, 0.5744, 0.9514], ["O", "2i", 0.3673, 0.0808, 0.9431], ["O", "2i", 0.4423, 0.5196, 0.6489], ["O", "2i", 0.4442, 0.026, 0.6451]], "relaxed_in": "r²SCAN", "starting_structure": "a guess, made by putting other elements into another crystal's structure, and relaxing or resizing it with learned potentials"}, "values": {"filled_shells": {"Ac 6d": {"electrons_per_atom": 1.1, "centre_eV": -6.37, "lower_mark_eV": -7.6, "upper_mark_eV": -4.3}, "Ac 5f": {"electrons_per_atom": 0.4, "centre_eV": -5.55, "lower_mark_eV": -7.2, "upper_mark_eV": -3.8}, "Pa 6d": {"electrons_per_atom": 1.4, "centre_eV": -6.92, "lower_mark_eV": -7.9, "upper_mark_eV": -5.2}, "Pa 5f": {"electrons_per_atom": 1.7, "centre_eV": -3.05, "lower_mark_eV": -6.5, "upper_mark_eV": -0.2}, "O 2p": {"electrons_per_atom": 4.6, "centre_eV": -5.98, "lower_mark_eV": -7.6, "upper_mark_eV": -4.7}}, "states_at_the_fermi_level_per_eV_per_atom": 0.18, "mean_states_per_eV_per_atom_in_ranges_from_the_fermi_level": {"−1.5 to 0 eV": 0.18, "−0.3 to 0 eV": 0.3, "0 to 0.3 eV": 0.59, "0 to 1.5 eV": 1.91}, "shares_at_the_fermi_level_percent": {"Pa 5f": 90, "O 2p": 5, "Pa 6d": 4, "the rest": 1}, "states_at_the_fermi_level_per_eV_per_atom_of_its_element": {"Ac 6d": 0.024, "Ac 5f": 0.014, "Pa 6d": 0.024, "Pa 5f": 0.55, "O 2p": 0.013}}, "ground_state": {"method": "r²SCAN", "program": "our DFT code", "energy_above_hull_meV_per_atom": 0, "magnetic_order": "ferromagnetic", "kind_of_order_is_decided_in_this_method": false}, "notes_on_the_results": {"notes": ["Within 1.5 eV of the Fermi level the density of states, per eV and atom and averaged over about 0.1 eV, is highest (2.95) at +1.30 eV. Unaveraged, it is under 0.002, as in a gap or a very light band, from about −4.28 to −0.72 eV.", "The remaining notes are on the crystal's structure and ground state.", "The ground state's moments on protactinium are the spins alone, without the orbital moments that spin–orbit coupling brings. The real moments on protactinium, and their order, may be quite different, or they may vanish.", "The magnetic order is undecided, since the lowest states are too close to rank with confidence.", "The gap depends on the order: in r²SCAN and on the same k-points, another state, with opposed spins and no net moment, has a gap of 0.20 eV.", "r²SCAN puts the filled 5f levels of protactinium too high and the empty ones too low, which can close a gap, and then makes its magnetic order unreliable. Such salts are usually insulators, so the real crystal may well have a gap.", "Spin–orbit coupling takes the ground state's density of states at the Fermi level from 0.18 to 0.85 per eV per atom. So large a change may come from a sharp peak, and is then unreliable.", "Spin–orbit coupling takes the ground state's largest spin moment from 0.72 to 0.37 μB."]}, "run_times": {"this_property": ["Our DFT code, r²SCAN single point with density of states (30 atoms, 150 k-points, 792-point k-mesh for the density of states, spin-polarised): 14 min on 16 vCPUs (Intel Xeon)."]}}